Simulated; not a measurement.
{"formula": "Ra3CaSn2O6", "space_group": "P-3m1", "property": "orbital make-up of the electronic states", "method": {"name": "r²SCAN, with Löwdin's projections of the states", "program": "our DFT code", "known_error": "In our tests on 61 crystals, our DFT code and VASP agreed within 0.05 eV on a centre and 1 point on a share nine times in ten, but another choice of orbitals often changes a share by 10 to 60% of itself, and typically moves a centre by 0.1 eV, or by 0.3 for an early metal's d and 0.7 for a metal's p."}, "notes": ["Our DFT code projects the states on free atoms' orbitals, made orthogonal by Löwdin's method, and our own script averages over energy, so counts and shares are approximate.", "A shell's centre is the mean energy of the middle 80% of its filled states, over all its element's atoms, and its marks are the means around their 10% and 90% points. Its count includes its share of the bonds, so a formally empty shell has one too.", "What a shell has below the lowest energy that is counted, as in the 2s bands of N, O and F, is left out, so its count can be short.", "Energies are from the valence-band top, and states are counted down to −12 eV, or −17 for Sn 5s. A shell may have gaps between its marks, so its centre is a mean and needn't be a level. Weight in a distant band can pull a mark far out, and the centre too.", "The shares of the highest filled and the lowest empty state are means over any states that are degenerate with them. Those within 0.3 eV can differ, since a flatter band nearby can outweigh that state.", "The rest of the states lies in shells that aren't named, such as most elements' outer s, or in no orbital, as between the atoms. Most metals' empty p shells aren't projected on, so their neighbours' counts and shares take in part of that weight.", "The empty d shells of Ra and Ca are projected on for the shares, and not for the counts.", "The d shells of Ra and Ca are wide enough to take in part of the neighbours' states, so their weight in the filled states can be too high.", "These states are calculated without spin–orbit coupling, which would split Sn 5p.", "The remaining notes are on the crystal's structure and ground state.", "Nearly all the compounds of Ra from which the hull is built are copies of like elements' compounds, so a missing competing phase is likelier than usual.", "The gap in r²SCAN is typically 20 to 30% too narrow, by our tests."], "values": {"filled_shells": {"Sn 5s": {"electrons_per_atom": 1.3, "centre_eV": -4.85, "lower_mark_eV": -6.4, "upper_mark_eV": -0.5}, "Sn 5p": {"electrons_per_atom": 1.6, "centre_eV": -2.56, "lower_mark_eV": -5.2, "upper_mark_eV": -0.5}, "O 2p": {"electrons_per_atom": 5.3, "centre_eV": -2.24, "lower_mark_eV": -4.3, "upper_mark_eV": -1.2}}, "shares_within_0.3_eV_of_the_valence_band_top_percent": {"O 2p": 40, "Sn 5p": 23, "Sn 5s": 18, "Ra 6d": 12, "Ca 3d": 1, "the rest": 5}, "shares_within_0.3_eV_of_the_conduction_band_bottom_percent": {"Ra 6d": 36, "Sn 5p": 28, "O 2p": 18, "Ca 3d": 1, "Sn 5s": 1, "the rest": 16}, "shares_of_the_highest_filled_state_percent": {"O 2p": 36, "Sn 5p": 30, "Sn 5s": 20, "Ra 6d": 10, "the rest": 4}, "shares_of_the_lowest_empty_state_percent": {"Sn 5p": 34, "Ra 6d": 27, "O 2p": 16, "Ca 3d": 1, "the rest": 22}}, "structure": {"cell": {"a": 6.192, "c": 7.288}, "sites": [["Ra", "1a", 0, 0, 0], ["Ra", "2d", "1/3", "2/3", 0.3689], ["Ca", "1b", 0, 0, 0.5], ["Sn", "2d", "1/3", "2/3", 0.8415], ["O", "6i", 0.1731, 0.8269, 0.6925]], "relaxed_in": "r²SCAN", "starting_structure": "a guess, made by putting other elements into another crystal's structure, with its cell estimated from like compounds, by learned potentials and a fit to DFT's volumes"}, "ground_state": {"method": "r²SCAN", "program": "our DFT code", "energy_above_hull_meV_per_atom": 0, "magnetic_order": "none"}, "run_times": {"this_property": ["Our DFT code, r²SCAN single point with density of states, 2 runs (12 atoms, 100 k-points, 968-point k-mesh for the density of states): 23 s each on 16 vCPUs (Intel Xeon).", "Of these, the runs added for the analysis of the shells (methods run: r²SCAN) used 6.1 vCPU-minutes.", "Of these, the runs added for the analysis of the band edges (methods run: r²SCAN) used 6.1 vCPU-minutes.", "A calculation may also rest on runs that weren't added for it."]}}